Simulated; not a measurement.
{"material": "Fm-3m NaCl(100) on Fd-3m Ge(100)", "family": "junctions of semiconductors and insulators", "design": {"substrate": "Ge", "film": "NaCl", "fit": 1}, "method": "One abrupt interface between two stoichiometric slabs in vacuum, at 0 K, with the film strained to the substrate. Each crystal was relaxed beforehand in r²SCAN+rVV10 in VASP. The learned potential PET-MAD ranked its faces and endings, and with D3 chose the arrangement, and but for a ferromagnet set the film's thinning and inner displacements and each slab's far face, which DFT holds as they are. r²SCAN+rVV10 in our DFT code (PAW, 480 eV, dipole correction) relaxed up to 6 Å on each side of the interface, and the same atoms of each slab alone, for up to three pairs of endings. The values are those of the pair with the highest work of separation less what its two cuts cost in the potential. Band edges are those of the unstrained bulk crystals in HSE06, plus any spin–orbit shift from r²SCAN in VASP, lined up by the atoms' potentials in each slab's middle, and followed to the interface along any field there.", "check_against_measurements": {"summary": "The valence offsets were compared with published measurements on 103 pairs, whatever face was measured, and the conduction offsets on 40, many of them derived from measured gaps. They were 0.91 and 0.93 eV off (root mean square). Half of the valence offsets were within 0.38 eV, but 19 missed by over 1 eV, and the worst by 3.9 eV. Sorted afterwards, those with a face that is said to be made neutral by a partly filled plane, or with a warning of a field, did no better than predicting no change, and those with a gap of over 6 eV were about 1.2 eV off. The work and the dipole are unchecked. About a fifth of the library was added after this comparison: most of its magnets, ordered alloys and semimetals, every crystal of over 24 atoms, and those with Pr, Nd or a noble gas.", "properties": {"valence offset": {"bar": "missed, with a mean error in a change of 0.92 eV, against a bar of 0.35 and 1.76 for predicting no change", "least_change_taken_as_resolved": "0.95 eV"}, "conduction offset": {"bar": "missed, with a mean error in a change of 0.70 eV, against a bar of 0.35 and 1.42 for predicting no change", "least_change_taken_as_resolved": "0.95 eV"}}}, "known_limit": "Our DFT code often warns that a k-mesh, which is shifted off Γ, lacks the crystal's symmetry. For 107 bulk crystals with that warning, the HSE06 gaps were within 0.1 eV of VASP's. Its effect on the slabs is untested. A slab of diamond, Si, Ge or a Si–Ge alloy has its far face, away from the interface, capped with hydrogen, which the counts of atoms include.", "warnings": ["Nothing tests whether the two crystals would react, or whether this interface could be grown. Other faces, endings or oxygen contents can give very different values."], "caution": "Some of these results are doubtful; see the notes after them.", "substrate": {"formula": "Ge", "space_group": "Fd-3m", "lattice_lengths_A": [5.658, 5.658, 5.658], "face": "(100)", "cells_in_the_ending": 1, "outer_planes_before_relaxing": "Ge, Ge at 1.4 Å, Ge at 2.8 Å", "hse06_gap_eV": 0.67, "spin_orbit_coupling_included": true, "bare_ionisation_energy_eV": 4.67, "bare_electron_affinity_eV": 4.0}, "film": {"formula": "NaCl", "space_group": "Fm-3m", "lattice_lengths_A": [5.551, 5.551, 5.551], "face": "(100)", "cells_in_the_ending": 1, "outer_planes_before_relaxing": "NaCl, NaCl at 2.8 Å", "hse06_gap_eV": 6.69, "spin_orbit_coupling_included": false, "bare_ionisation_energy_eV": 7.53, "bare_electron_affinity_eV": 0.84}, "fit": "1 cell of NaCl(100) on 1 of Ge(100), with [01-1] along [011], in 16.0 Å² and 32 atoms; the film is strained by +1.9% and +1.9% in the plane and −0.5% along its normal", "values": {"valence_offset_eV": -4.45, "conduction_offset_eV": 1.57, "work_of_separation_J_per_m2": 0.37, "shortest_distance_across_A": 2.91, "interface_dipole_eV": -1.59, "alignment": "straddling (type I), with the lower conduction edge in Ge and the higher valence edge in Ge"}, "standard_errors": {}, "definitions": {"valence_offset_eV": "The film's valence edge less the substrate's.", "conduction_offset_eV": "The film's conduction edge less the substrate's.", "work_of_separation_J_per_m2": "The energy to part the interface into two relaxed slabs, with the film still strained.", "shortest_distance_across_A": "The shortest distance between an atom of the substrate and one of the film.", "interface_dipole_eV": "How far joining raises the film's levels against the substrate's, from where a common vacuum level puts them."}, "search": ["the learned potential PET-MAD, with D3's dispersion, relaxed 32 placings, and has a work of separation of 0.37 J/m² for this one", "Ge ends, before relaxing and in one cell of its face, in Ge, Ge at 1.4 Å, Ge at 2.8 Å", "NaCl ends, before relaxing and in one cell of its face, in NaCl, NaCl at 2.8 Å"], "other_endings": [], "bonding": "shortest distance across 2.91 Å (Cl–Ge, the film's atom first); contacts within 1.17 times their covalent radii and 0.7 Å of both atoms' shortest: none", "structure": {"cell_A": [[4.001, 0.0, 0.0], [0.0, 4.001, 0.0], [0.0, 0.0, 56.0]], "symbols": "Ge Ge Ge Ge Ge Ge Ge Ge Ge Ge Ge Ge Ge Ge Ge Ge H H Na Cl Na Cl Na Cl Na Cl Na Cl Na Cl Na Cl", "substrate_atoms": 18, "positions_from_the_learned_potential_A": [[0.01, 2.01, 8.34], [0.0, 0.01, 9.72], [2.0, 0.0, 11.13], [2.0, 2.0, 12.55], [-0.0, 2.0, 13.97], [-0.0, 4.0, 15.38], [2.0, 4.0, 16.8], [2.0, 2.0, 18.21], [0.0, 2.0, 19.62], [0.0, 0.0, 21.04], [2.0, -0.0, 22.45], [2.0, 2.0, 23.87], [4.0, 2.0, 25.29], [3.92, 4.0, 26.72], [1.91, 3.97, 28.2], [2.88, 1.96, 29.31], [1.19, 2.02, 7.4], [2.81, 2.01, 7.4], [3.78, 0.0, 48.5], [1.78, 2.0, 48.6], [1.79, 2.01, 45.81], [3.77, 0.0, 45.78], [3.77, 0.0, 43.03], [1.77, 2.0, 43.03], [1.77, 2.0, 40.27], [3.77, 0.0, 40.27], [3.77, 0.0, 37.51], [1.77, 2.0, 37.51], [1.76, 2.0, 34.79], [3.76, 0.01, 34.71], [3.75, 0.02, 31.99], [1.71, 2.01, 31.95]], "relaxed_positions_A": [[0.01, 2.01, 8.34], [0.0, 0.01, 9.72], [2.0, 0.0, 11.13], [2.0, 2.0, 12.55], [0.0, 2.0, 13.97], [0.0, 4.0, 15.38], [2.0, 4.0, 16.8], [2.0, 2.0, 18.21], [0.0, 2.0, 19.62], [0.0, 0.0, 21.04], [2.0, 0.0, 22.45], [2.0, 2.0, 23.87], [4.0, 2.0, 25.29], [4.0, 4.0, 26.73], [1.96, 4.0, 28.2], [2.92, 2.0, 29.35], [1.19, 2.02, 7.4], [2.81, 2.01, 7.4], [3.77, 0.01, 48.51], [1.77, 2.0, 48.62], [1.78, 2.01, 45.82], [3.77, 0.0, 45.79], [3.77, 0.01, 43.04], [1.77, 2.01, 43.04], [1.77, 2.01, 40.28], [3.77, 0.01, 40.28], [3.77, 0.01, 37.52], [1.77, 2.01, 37.52], [1.77, 2.01, 34.77], [3.77, 0.01, 34.74], [3.77, 0.01, 31.94], [1.73, 2.01, 32.01]], "largest_force_eV_per_A": 0.032}, "notes_on_the_results": {"warnings": ["Alone, the slab of Ge has states deep in its gap, as a face that isn't fully reconstructed does. Its bare levels, the dipole and the work may therefore be far from a real surface's."]}, "run_times": ["structure search with the learned potential PET-MAD and D3 (32 atoms): 77 s on 16 vCPUs (AMD EPYC).", "r²SCAN+rVV10 potentials and edges of a bulk crystal in our DFT code, 2 runs (2 atoms): 3 to 4 s each on 16 vCPUs (AMD EPYC).", "HSE06 band edges of a bulk crystal in our DFT code, 2 runs (2 atoms): 4 to 5 s each on 16 vCPUs (AMD EPYC, Intel Xeon).", "r²SCAN+rVV10 relaxation of a slab in our DFT code, 3 runs (14 to 32 atoms): 9 to 67 s each on 16 vCPUs (AMD EPYC, Intel Xeon).", "r²SCAN+rVV10 single point of a slab in our DFT code, 3 runs (14 to 32 atoms): 6 to 29 s each on 16 vCPUs (AMD EPYC)."]}